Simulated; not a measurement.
{"formula": "Sc2(CO3)3", "space_group": "I2_13", "property": "orbital make-up of the electronic states", "method": {"name": "r²SCAN, with Löwdin's projections of the states", "program": "our DFT code", "known_error": "In our tests on 61 crystals, our DFT code and VASP agreed within 0.05 eV on a centre and 1 point on a share nine times in ten, but another choice of orbitals often changes a share by 10 to 60% of itself, and typically moves a centre by 0.1 eV, or by 0.3 for an early metal's d and 0.7 for a metal's p."}, "notes": ["Our DFT code projects the states on free atoms' orbitals, made orthogonal by Löwdin's method, and our own script averages over energy, so counts and shares are approximate.", "A shell's centre is the mean energy of the middle 80% of its filled states, over all its element's atoms, and its marks are the means around their 10% and 90% points. Its count includes its share of the bonds, so a formally empty shell has one too.", "What a shell has below the lowest energy that is counted, as in the 2s bands of N, O and F, is left out, so its count can be short.", "Energies are from the valence-band top, and states are counted down to −12 eV. A shell may have gaps between its marks, so its centre is a mean and needn't be a level. Weight in a distant band can pull a mark far out, and the centre too.", "The shares of the highest filled and the lowest empty state are means over any states that are degenerate with them. Those within 0.3 eV can differ, since a flatter band nearby can outweigh that state.", "The rest of the states lies in shells that aren't named, such as most elements' outer s, or in no orbital, as between the atoms. Most metals' empty p shells aren't projected on, so their neighbours' counts and shares take in part of that weight.", "The d shell of Sc is wide enough to take in part of the neighbours' states, so its weight in the filled states can be too high.", "The remaining notes are on the crystal's structure and ground state.", "The gap in r²SCAN is typically 20 to 30% too narrow, by our tests."], "values": {"filled_shells": {"Sc 3d": {"electrons_per_atom": 1.1, "centre_eV": -2.72, "lower_mark_eV": -7.0, "upper_mark_eV": -0.3}, "C 2p": {"electrons_per_atom": 1.4, "centre_eV": -5.26, "lower_mark_eV": -6.6, "upper_mark_eV": -4.3}, "O 2p": {"electrons_per_atom": 4.7, "centre_eV": -2.64, "lower_mark_eV": -6.8, "upper_mark_eV": -0.3}}, "shares_within_0.3_eV_of_the_valence_band_top_percent": {"O 2p": 94, "Sc 3d": 4, "the rest": 1}, "shares_within_0.3_eV_of_the_conduction_band_bottom_percent": {"Sc 3d": 87, "O 2p": 4, "C 2p": 4, "the rest": 5}, "shares_of_the_highest_filled_state_percent": {"O 2p": 95, "Sc 3d": 3, "the rest": 1}, "shares_of_the_lowest_empty_state_percent": {"Sc 3d": 85, "C 2p": 7, "O 2p": 4, "the rest": 4}}, "structure": {"cell": {"a": 8.806}, "sites": [["Sc", "8a", 0.0421, 0.0421, 0.0421], ["C", "12b", 0.3556, 0, 0.25], ["O", "12b", 0.498, 0, 0.25], ["O", "24c", 0.0173, 0.1249, 0.2824]], "relaxed_in": "r²SCAN", "starting_structure": "a guess, made by putting other elements into another crystal's structure, and relaxing or resizing it with learned potentials"}, "ground_state": {"method": "r²SCAN", "program": "our DFT code", "energy_above_hull_meV_per_atom": 0, "magnetic_order": "none"}, "run_times": {"this_property": ["Our DFT code, r²SCAN single point with density of states (28 atoms, 4×4×4 k-mesh, 9×9×9 k-mesh for the density of states): 35 s on 16 vCPUs (AMD EPYC)."]}}